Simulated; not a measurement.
{"formula": "ZnSbI", "space_group": "Cmcm", "property": "band gap", "method": {"name": "HSE06, without phonons or spin–orbit coupling, but for the values that name the coupling", "program": "dft", "known_error": "In our tests on 31 oxides and halides of Zn, Cd, Ga, In, Ge, Sn or Sb, HSE06's gap was nearly always narrower than the measured one, by 0.55 eV on average."}, "notes": ["The change that spin–orbit coupling makes to the gap is from HSE06 made self-consistent with it.", "Coordinates of k are in the reciprocal axes of the conventional cell."], "values": {"band_gap_eV": 1.2, "gap_type": "direct", "valence_top_at": "zone-boundary point k = (0, 1, 0)", "conduction_bottom_at": "zone-boundary point k = (0, 1, 0)", "least_direct_gap_eV": 1.2, "band_gap_with_spin_orbit_eV": 1.1, "least_direct_gap_with_spin_orbit_eV": 1.1}, "structure": {"cell": {"a": 4.592, "b": 21.115, "c": 4.165}, "sites": [["Zn", "4c", 0, 0.1044, 0.25], ["Sb", "4c", 0, 0.5448, 0.25], ["I", "4c", 0, 0.8174, 0.25]], "relaxed_in": "r²SCAN+rVV10", "starting_structure": "a guess, made by putting other elements into another crystal's structure, and relaxing or resizing it with learned potentials"}, "ground_state": {"method": "r²SCAN+rVV10", "program": "dft", "energy_above_hull_meV_per_atom": 3, "band_gap_eV": 0.78, "band_gap_with_spin_orbit_eV": 0.7, "magnetic_order": "none"}, "notes_on_the_results": {"notes": ["The remaining notes are on the crystal's structure and ground state.", "The crystal's relaxation began in space group P2_1/m with 6 atoms in the primitive cell, and ended within 0.03 Å of the higher symmetry of space group Cmcm."]}, "run_times": {"this_property": ["HSE06 single point with band energies, 2 runs (6 atoms): 10 s (24 k-points, bands at 1 k-point) and 24 s (80 k-points, bands at 7 k-points) on 16 vCPUs (Intel Xeon).", "HSE06+SOC single point with band energies (6 atoms, 24 k-points, bands at 1 k-point): 72 s on 16 vCPUs (Intel Xeon).", "Together these used 28 vCPU-minutes."]}}